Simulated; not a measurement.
{"formula": "CaVO2(PO4)", "space_group": "P2_1/c", "property": "band gap", "method": {"name": "HSE06, without phonons or spin–orbit coupling, but for the values that name the coupling", "program": "dft", "known_error": "In our tests on 25 oxides of early transition metals to which it gave 2 to 4 eV, HSE06 missed the measured gap, mostly an edge of absorption, by 0.4 eV on average, and was usually too wide."}, "notes": ["Coordinates of k are in the reciprocal axes of the conventional cell."], "structure": {"cell": {"a": 5.366, "b": 9.492, "c": 8.367, "beta": 94.83}, "sites": [["Ca", "4e", 0.1161, 0.1888, 0.4443], ["V", "4e", 0.3349, 0.5951, 0.4102], ["P", "4e", 0.3377, 0.5954, 0.7911], ["O", "4e", 0.0673, 0.6494, 0.3258], ["O", "4e", 0.1207, 0.561, 0.8883], ["O", "4e", 0.2475, 0.6559, 0.6221], ["O", "4e", 0.3067, 0.077, 0.9541], ["O", "4e", 0.489, 0.2064, 0.6227], ["O", "4e", 0.4803, 0.0457, 0.2718]], "relaxed_in": "r²SCAN", "starting_structure": "a guess, made by putting other elements into another crystal's structure, and relaxing or resizing it with learned potentials"}, "values": {"band_gap_eV": 3.94, "gap_type": "indirect", "valence_top_at": "Γ", "conduction_bottom_at": "zone-boundary point k = (0.5, 0, 0)", "least_direct_gap_eV": 4.03, "least_direct_gap_at": "Γ", "band_gap_with_spin_orbit_eV": 3.94}, "ground_state": {"method": "r²SCAN", "program": "dft", "energy_above_hull_meV_per_atom": 0, "band_gap_eV": 2.65, "magnetic_order": "none"}, "notes_on_the_results": {"notes": ["Spin–orbit coupling doesn't change the gap in r²SCAN on this structure, and so is taken not to change HSE06's."]}, "run_times": {"this_property": ["HSE06 single point with band energies (36 atoms, 24 k-points, bands at 4 k-points): 43 s on 16 vCPUs (AMD EPYC).", "r²SCAN+SOC single point with band energies (36 atoms, 24 k-points, with a search for the band edges over many further k-points): 31 s on 16 vCPUs (AMD EPYC).", "Together these used 20 vCPU-minutes.", "Of these, the runs added for a study of the band edges with spin–orbit coupling (methods run: r²SCAN+SOC) used 8.3 vCPU-minutes.", "A calculation may also rest on runs that weren't added for it."]}}